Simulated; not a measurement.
{"material": "amorphous Ge₃₁Ga₁₂Se₄₃.₃Te₁₃.₇", "family": "chalcogenide glasses", "design": {"Ge": 31, "As": 0, "Sb": 0, "Si": 0, "Ga": 12, "chalcogens": {"Se": 76, "Te": 24}}, "nominal_atomic_percent": {"Ge": 31, "Ga": 12, "Se": 43.32, "Te": 13.68}, "method": "One small cell of this glass, which a learned potential quenched from the melt. r²SCAN-D3 in the DFT code relaxed the atoms without spin, in a cell whose volume the potential had set, and HSE06 was run on the result. A gap lies between a cell's highest filled and lowest empty levels at Γ. The gap without tail states leaves about four orbitals per hundred atoms out of each band. The formation energy is from the elements' crystals, with no correction. The quench is many orders of magnitude faster than any real melt's, and the glass has no hydrogen or pores, so a deposited film may be denser or lighter. This composition may crystallise or unmix when it is really melted. In tests r²SCAN-D3 lowered the potential's resting cells by 20 to 75 meV/atom, so the potential's structures are approximate.", "check_against_measurements": "None of these values has been checked against measurements.", "atoms_in_the_cell": {"Ga": 10, "Ge": 25, "Se": 35, "Te": 11}, "shows_crystalline_order": false, "formation_energy_ev_per_atom": -0.236, "r2scan_gap_ev": 0.946, "r2scan_gap_without_tail_states_ev": 1.639, "hse06_gap_ev": 1.33, "hse06_gap_without_tail_states_ev": 2.088, "relaxation": {"converged": true, "steps": 15, "energy_change_ev": -2.029, "largest_force_left_ev_per_angstrom": 0.054}, "structure_from_the_learned_potential": {"cubic_cell_side_angstrom": 13.234, "positions_angstrom": {"Ga": [[4.814, 1.15, 12.244], [7.663, 3.315, 1.358], [7.969, 8.846, 5.31], [5.179, 10.392, 8.065], [7.193, 11.933, 5.929], [0.609, 0.299, 5.305], [2.892, 7.3, 0.908], [3.003, 5.106, 6.123], [0.627, 6.869, 6.676], [11.706, 10.285, 5.827]], "Ge": [[12.161, 12.293, 1.991], [11.745, 6.365, 9.249], [1.334, 7.937, 3.56], [3.061, 1.888, 4.153], [5.259, 8.843, 12.296], [6.407, 6.246, 7.956], [4.12, 0.846, 2.146], [9.055, 11.258, 9.266], [12.492, 6.847, 12.656], [9.689, 0.429, 12.193], [10.442, 6.619, 7.149], [6.48, 7.176, 2.031], [12.105, 13.115, 8.567], [4.214, 2.592, 8.348], [11.135, 10.333, 12.393], [10.769, 4.293, 1.069], [13.107, 4.551, 11.923], [9.509, 1.087, 4.478], [6.298, 5.475, 12.424], [7.395, 4.745, 5.885], [8.806, 11.062, 2.266], [2.283, 12.265, 13.228], [0.977, 3.228, 9.036], [3.347, 13.041, 9.303], [7.615, 2.951, 9.919]], "Se": [[10.698, 7.404, 11.127], [0.266, 11.262, 4.564], [2.917, 0.494, 6.058], [11.271, 6.579, 1.454], [8.657, 8.15, 7.522], [4.32, 12.149, 11.502], [4.243, 3.914, 4.524], [9.858, 0.139, 2.146], [2.874, 10.91, 8.299], [12.016, 12.693, 12.632], [6.821, 12.267, 8.331], [7.729, 5.421, 9.857], [9.355, 10.913, 4.975], [0.694, 4.479, 6.3], [9.928, 0.399, 9.523], [9.036, 3.952, 12.688], [4.022, 6.644, 12.055], [11.817, 3.964, 9.89], [12.103, 1.258, 6.66], [4.032, 5.178, 8.323], [2.756, 7.566, 5.679], [0.641, 7.348, 9.005], [8.265, 7.207, 3.616], [2.012, 4.254, 11.048], [11.017, 10.018, 1.739], [2.74, 1.612, 0.26], [4.565, 8.564, 2.214], [0.807, 1.877, 3.459], [5.761, 4.856, 1.718], [3.517, 11.794, 2.083], [9.742, 4.44, 6.625], [5.181, 2.953, 10.732], [1.748, 5.844, 2.397], [12.675, 3.026, 0.477], [7.454, 7.685, 13.112]], "Te": [[6.636, 0.902, 0.894], [0.83, 0.652, 10.174], [11.871, 7.663, 5.098], [6.783, 2.468, 7.29], [1.02, 8.767, 12.943], [6.083, 8.555, 9.634], [12.154, 10.523, 8.392], [6.756, 0.779, 4.467], [8.501, 11.168, 12.026], [9.443, 3.618, 3.303], [5.542, 9.902, 5.426]]}}, "structure_relaxed_by_dft": {"cubic_cell_side_angstrom": 13.234, "positions_angstrom": {"Ga": [[4.758, 1.328, 12.365], [7.538, 3.633, 1.622], [7.961, 8.969, 5.33], [5.151, 10.495, 8.096], [7.325, 12.152, 6.122], [0.715, 0.064, 5.284], [2.849, 6.977, 0.497], [2.984, 5.077, 6.06], [0.716, 6.843, 6.509], [11.757, 10.263, 5.95]], "Ge": [[12.393, 11.888, 1.681], [11.786, 6.337, 9.106], [1.998, 7.823, 3.218], [3.077, 1.739, 4.349], [5.13, 8.86, 11.999], [6.203, 6.193, 8.172], [4.093, 0.875, 2.278], [9.002, 11.326, 9.502], [12.449, 6.76, 12.53], [10.185, 0.22, 12.078], [10.422, 6.558, 7.033], [6.349, 7.291, 1.978], [12.182, 12.997, 8.621], [4.033, 2.901, 8.537], [10.248, 9.883, 12.679], [10.715, 4.235, 1.088], [13.024, 4.433, 11.801], [10.011, 1.133, 4.31], [6.283, 5.455, 12.3], [7.144, 4.959, 6.069], [8.867, 11.423, 2.554], [2.323, 12.411, 0.08], [0.959, 3.093, 8.928], [3.334, 13.114, 9.27], [7.617, 2.974, 9.998]], "Se": [[10.762, 7.415, 10.955], [13.228, 11.21, 4.339], [3.048, 0.052, 5.99], [11.345, 6.504, 1.374], [8.76, 8.156, 7.447], [4.307, 12.36, 11.575], [4.377, 3.629, 4.84], [10.3, 0.19, 1.973], [2.863, 10.838, 8.529], [11.934, 11.645, 12.109], [6.784, 12.381, 8.491], [7.579, 5.496, 10.03], [9.455, 11.032, 5.217], [0.679, 4.522, 6.013], [10.005, 0.46, 9.409], [8.826, 4.07, 12.878], [4.059, 6.607, 11.695], [11.728, 3.954, 9.762], [12.383, 1.146, 6.745], [3.844, 5.432, 8.392], [2.891, 7.504, 5.585], [0.674, 7.269, 8.853], [8.275, 7.714, 3.326], [1.945, 4.022, 11.132], [10.831, 9.938, 1.952], [2.747, 1.77, 0.446], [4.309, 8.55, 2.002], [0.859, 1.771, 3.564], [5.651, 5.035, 2.065], [3.627, 11.837, 2.138], [9.455, 4.427, 6.851], [5.166, 3.099, 10.846], [2.022, 5.581, 2.198], [12.477, 2.877, 0.287], [7.287, 7.789, 13.048]], "Te": [[6.524, 1.18, 1.102], [0.77, 0.626, 10.291], [11.856, 7.681, 5.103], [6.547, 2.72, 7.488], [0.992, 8.618, 12.77], [6.263, 8.626, 9.505], [12.248, 10.437, 8.488], [7.319, 0.797, 4.434], [8.074, 11.592, 12.141], [9.563, 3.778, 3.389], [5.63, 10.173, 5.477]]}}, "run_times": ["a learned potential's quench at 0.5 K/ps in LAMMPS, 4 melts to a run, 4 runs (399 to 401 atoms): 6,704 to 8,251 s each on 4 vCPUs (AMD EPYC).", "a learned potential's quench of 6 small cells in LAMMPS (81 atoms): 378 s on 4 vCPUs (AMD EPYC).", "r²SCAN-D3 relaxation, 6 runs (78 to 81 atoms): 51 to 301 s each on 16 vCPUs (AMD EPYC, Intel Xeon).", "r²SCAN-D3 single point, 6 runs (78 to 81 atoms): 9 to 19 s each on 16 vCPUs (AMD EPYC, Intel Xeon).", "HSE06 single point, 6 runs (78 to 81 atoms): 35 to 91 s each on 16 vCPUs (AMD EPYC, Intel Xeon)."]}